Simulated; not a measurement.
{"material": "amorphous La₅₁Si₄₁Mg₈ oxide", "family": "silicate, aluminate and oxynitride glasses", "design": {"Al": 0, "Mg": 8, "Sr": 0, "La": 51, "Y": 0, "Sc": 0, "Ta": 0, "Ti": 0, "nitrogen": 0}, "nominal_atomic_percent": {"La": 19.14, "Si": 15.38, "Mg": 3.0, "O": 62.48}, "method": "One small cell of this glass, which a learned potential quenched from the melt. r²SCAN in the DFT code relaxed the atoms without spin, in a cell whose volume the potential had set, and HSE06 was run on the result. A gap lies between a cell's highest filled and lowest empty levels at Γ, so tail and defect states count. The formation energy is from the elements' crystals and O₂ and N₂ molecules, with no correction. The quench is many orders of magnitude faster than any real melt's, and the glass has no hydrogen or pores, so a deposited film may be denser or lighter. This composition may crystallise or unmix when it is really melted.", "check_against_measurements": "None of these values has been checked against measurements.", "atoms_in_the_cell": {"La": 16, "Mg": 2, "O": 52, "Si": 13}, "shows_crystalline_order": false, "formation_energy_ev_per_atom": -3.399, "r2scan_gap_ev": 4.645, "hse06_gap_ev": 5.864, "relaxation": {"converged": true, "steps": 10, "energy_change_ev": -0.139, "largest_force_left_ev_per_angstrom": 0.032}, "structure_from_the_learned_potential": {"cubic_cell_side_angstrom": 10.681, "positions_angstrom": {"La": [[7.545, 1.858, 9.476], [3.209, 10.022, 6.898], [6.699, 6.517, 9.935], [10.052, 4.442, 6.037], [4.165, 4.275, 8.355], [7.608, 3.98, 2.399], [6.855, 8.472, 5.678], [7.205, 10.353, 1.819], [6.018, 1.96, 5.903], [0.603, 9.556, 4.043], [10.475, 7.281, 1.022], [0.933, 1.823, 8.671], [3.516, 10.563, 0.107], [1.387, 2.622, 2.304], [3.704, 6.863, 1.58], [9.724, 8.089, 8.111]], "Mg": [[4.743, 4.966, 4.472], [3.1, 7.473, 9.286]], "O": [[6.197, 10.52, 9.971], [10.579, 1.029, 3.522], [10.221, 9.52, 1.92], [6.02, 6.192, 5.351], [9.203, 6.189, 9.638], [1.702, 3.121, 6.804], [6.203, 6.204, 2.014], [2.158, 3.678, 9.681], [1.69, 8.346, 7.915], [4.85, 9.376, 2.158], [3.08, 6.237, 7.535], [4.544, 8.89, 8.722], [5.875, 2.562, 8.123], [8.751, 6.168, 2.46], [7.178, 8.416, 8.479], [2.802, 8.497, 0.311], [5.378, 3.466, 3.275], [2.207, 4.779, 1.448], [9.515, 3.368, 3.712], [10.324, 9.15, 10.117], [2.391, 2.868, 4.201], [8.353, 6.426, 6.499], [0.341, 6.268, 7.2], [7.408, 8.362, 3.43], [1.501, 6.324, 10.135], [10.625, 4.384, 0.278], [0.713, 0.164, 6.452], [4.453, 6.088, 10.109], [2.818, 0.638, 8.772], [8.913, 0.6, 0.436], [0.821, 5.305, 4.527], [2.695, 10.251, 3.541], [7.985, 4.115, 10.656], [3.353, 6.091, 3.81], [9.214, 1.612, 5.734], [4.168, 3.82, 5.957], [9.153, 9.575, 6.023], [6.27, 2.013, 1.293], [4.811, 9.417, 4.915], [1.876, 7.55, 5.449], [3.614, 1.94, 1.605], [5.14, 0.872, 3.455], [6.319, 5.406, 7.89], [3.67, 1.396, 6.011], [1.295, 7.433, 2.931], [6.094, 10.419, 7.212], [0.904, 0.722, 0.404], [9.604, 3.608, 8.611], [7.464, 4.003, 5.814], [9.381, 0.625, 8.137], [7.76, 8.03, 0.897], [7.835, 1.344, 3.533]], "Si": [[10.29, 10.392, 0.515], [9.777, 0.301, 6.603], [9.366, 4.58, 9.883], [1.764, 6.975, 7.019], [7.024, 5.457, 6.422], [5.026, 2.14, 2.362], [6.027, 9.591, 8.632], [1.562, 4.814, 10.653], [9.278, 1.795, 4.076], [2.872, 2.792, 5.713], [4.298, 10.091, 3.528], [1.824, 6.469, 4.15], [7.489, 7.197, 2.296]]}}, "structure_relaxed_by_dft": {"cubic_cell_side_angstrom": 10.681, "positions_angstrom": {"La": [[7.553, 1.886, 9.475], [3.218, 9.979, 6.927], [6.663, 6.574, 9.893], [10.038, 4.427, 6.048], [4.147, 4.26, 8.388], [7.613, 4.057, 2.368], [6.853, 8.454, 5.646], [7.237, 10.365, 1.809], [6.006, 1.927, 5.932], [0.647, 9.58, 4.032], [10.601, 7.303, 0.979], [0.914, 1.805, 8.703], [3.43, 10.488, 0.149], [1.446, 2.644, 2.327], [3.77, 6.855, 1.656], [9.732, 8.073, 8.104]], "Mg": [[4.706, 4.952, 4.53], [3.047, 7.405, 9.325]], "O": [[6.233, 10.535, 9.959], [10.609, 1.051, 3.492], [10.241, 9.517, 1.921], [6.009, 6.185, 5.364], [9.193, 6.219, 9.634], [1.735, 3.109, 6.847], [6.251, 6.239, 2.005], [2.169, 3.611, 9.748], [1.679, 8.315, 7.941], [4.845, 9.409, 2.11], [3.081, 6.212, 7.52], [4.561, 8.855, 8.811], [5.879, 2.538, 8.128], [8.808, 6.224, 2.355], [7.191, 8.454, 8.421], [2.712, 8.404, 0.375], [5.374, 3.525, 3.242], [2.139, 4.85, 1.451], [9.451, 3.345, 3.693], [10.347, 9.192, 10.103], [2.394, 2.905, 4.24], [8.329, 6.423, 6.516], [0.328, 6.251, 7.18], [7.454, 8.369, 3.406], [1.456, 6.265, 10.023], [10.591, 4.362, 0.252], [0.718, 0.105, 6.481], [4.443, 6.049, 10.145], [2.789, 0.584, 8.764], [8.975, 0.654, 0.45], [0.757, 5.327, 4.507], [2.707, 10.31, 3.452], [7.96, 4.147, 10.618], [3.316, 6.049, 3.85], [9.331, 1.653, 5.744], [4.204, 3.762, 5.988], [9.128, 9.589, 6.031], [6.313, 2.054, 1.318], [4.801, 9.408, 4.855], [1.858, 7.56, 5.462], [3.643, 1.985, 1.575], [5.135, 0.911, 3.444], [6.29, 5.387, 7.9], [3.648, 1.344, 5.993], [1.33, 7.459, 2.943], [5.992, 10.398, 7.203], [0.958, 0.709, 0.428], [9.577, 3.639, 8.581], [7.443, 3.992, 5.841], [9.354, 0.647, 8.124], [7.707, 8.109, 0.859], [7.867, 1.19, 3.64]], "Si": [[10.321, 10.409, 0.531], [9.784, 0.297, 6.607], [9.346, 4.608, 9.853], [1.761, 6.965, 7.026], [7.006, 5.446, 6.435], [5.039, 2.183, 2.353], [6.021, 9.599, 8.639], [1.531, 4.791, 10.637], [9.295, 1.773, 4.078], [2.883, 2.763, 5.747], [4.311, 10.123, 3.489], [1.794, 6.471, 4.164], [7.538, 7.241, 2.238]]}}, "run_times": ["a learned potential's quench at 7 K/ps in LAMMPS, 4 melts to a run, 4 runs (397 to 400 atoms): 2,312 to 2,720 s each on 4 vCPUs (Intel Xeon).", "a learned potential's quench of 6 small cells in LAMMPS (80 atoms): 213 s on 4 vCPUs (AMD EPYC).", "r²SCAN relaxation, 6 runs (77 to 83 atoms): 27 to 116 s each on 16 vCPUs (AMD EPYC).", "r²SCAN single point, 6 runs (77 to 83 atoms): 6 to 17 s each on 16 vCPUs (AMD EPYC).", "HSE06 single point, 6 runs (77 to 83 atoms): 14 to 26 s each on 16 vCPUs (AMD EPYC)."]}